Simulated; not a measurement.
{"property": "local vibrational modes of a defect", "host": "hexagonal La₂O₃", "formula": "La2O3", "defect": "Al on a site of La paired with Zr on a site of La", "symbol": "Al_La–Zr_La", "charge": "-1", "space_group_of_the_host": "P-3m1", "series": ["Local modes of Al on a site of La paired with another defect, in hexagonal La₂O₃", "Local modes of Al_La–Zr_La in hexagonal La₂O₃, by charge", "Local modes of Al_La–Zr_La(-1) across hosts"], "method": "Every value is calculated by DFT, and not measured, in the plane-wave PAW program VASP 6.6.1, and is in the meta-GGA r²SCAN unless it's under another method's name. The cell has 70 sites, on the lattice of r²SCAN in our DFT code, with one mean-value k-point, a cutoff of 500 eV and the PAW files Al, La_GW, O_GW_new and Zr_sv_GW. Its charge has a uniform background, and its forces no correction for that. Each run began with a rough one in PBEsol, from neutral atoms, whose mismatch in charge can set off a BRMIX warning there. The form and spin that it starts from were the lowest at this charge in HSE06, in a search of many sites, shapes and spins in our DFT code, on an earlier build, in which this charge is stable for some Fermi levels. That leaves out states whose carrier spreads into the host's bands. Such a search misses a lower form in about 4% of cases. r²SCAN relaxed that start, and moved the light atom (Al#1) by ±0.02 Å along three axes. The other force constants began as the perfect supercell's in r²SCAN, with guessed springs for new bonds. Those that a local mode needs were then calculated, by further moves along it, until at least 95% of it lay along calculated moves. That analysis is by our own code. To compare methods, the screened hybrid HSE06 and the GGAs PBEsol and RPBE were each set to relax the defect in that cell, and to move it there along the highest of those modes, up to three (only the highest of a degenerate set), allowing for a small change in their shape. All keep that one lattice. Each method's own would change its values. There is no dispersion term, spin–orbit coupling, temperature or zero-point expansion of the lattice.", "lab_check": "For modes of heavier atoms, r²SCAN passed a check against 45 measured lines in semiconductors, with none in an oxide. It found no mode for one. Its harmonic values of the rest were 2.0% off on average and 9% at worst, and its changes between defects in one host were 8% off, with the right sign in 269 of the 270 that were over 3%. HSE06 was about 2% off, and PBEsol and RPBE 3 to 4% too low. Over both H and heavier atoms, 45 isotope shifts were 4.6% off. Most of the measured lines were read in abstracts, reviews and tables, and no mode in a gap of the host's bands was among them.", "known_error": "In 95 defects in oxides, nitrides and other crystals with wide gaps, a cell of about twice this size changed local modes by 0.5% on average and 2.6% at most, but for one that relaxed otherwise. A 2×2×2 k-mesh changed those of about 120 defects by 0.2% on average and 3% at most. Harder PAW files at 950 eV changed 115 defects' modes by 0.5% on average and 7% at most. Moving every atom changed three defects' by at most 0.2%. A mode near a band's edge can count as local in one cell and not in another, and one can be missed if it's weakly localised, above all in a gap, or if it lies mostly on a displaced neighbour. Under 1,000 cm⁻¹ HSE06's values, which come from its forces, are now and then rough. ", "definitions": "A local mode here lies outside the perfect crystal's phonon bands (over 1% above their top, or in a gap and 2.5% clear of them), and has at least 30% of its kinetic energy on the light atoms and their neighbours. The defect's other atoms may have modes of their own, which are given apart, and only where they were calculated and lie over 2% above the bands. The point group is that of the atoms within about 3 Å of the defect, to 0.05 Å. Modes that it makes degenerate are given as one, at their mean, since the cell's shape and its k-points can split them, and can lower the point group too. Wavenumbers are harmonic unless they're called anharmonic, and are for each element's commonest isotope. Whether a mode shows in infrared absorption or Raman scattering isn't calculated. A light atom's force constants and own wavenumbers are with every other atom held, along its three principal axes, and aren't lines of a spectrum. Its quartiles are those of the wavenumbers among which its kinetic energy along that axis is shared once all atoms move. Inside the host's bands these are rough, since they rest mostly on the perfect crystal's force constants, and are no sharp lines. A small v is a vacancy.", "structure_in_r²SCAN": {"shape": "One Zr lies 0.44 Å from a 7-fold site of La, with 5 O at 2.05 to 2.41 Å and 1 Al at 3.18 Å. One Al lies 0.92 Å from a 7-fold site of La, with 4 O at 1.77 to 1.82 Å, 1 Zr at 3.18 Å and 1 La at 3.23 Å. Those two atoms are 3.18 Å apart.", "point_group": "C1", "atoms_Å": {"Al#1": "0.000 0.000 0.000", "O#2": "-0.029 -1.735 0.347", "O#3": "1.513 0.915 0.248", "O#4": "-1.517 0.927 0.197", "O#5": "-0.010 -0.276 -1.802", "Zr#6": "-0.007 -2.532 -1.924", "La#7": "1.974 1.131 -2.299"}, "largest_force_left_eV/Å": 0.009}, "electrons_in_r²SCAN": {"net_spin_μB": 0, "least_gap_within_one_spin_at_the_k_point_eV": 1.01, "energies_of_other_net_spins_above_it_unrelaxed_eV": {"2 μB": 0.75}}, "top_of_the_host's_phonon_bands_in_r²SCAN": "552 cm⁻¹, from the force constants of a perfect cell of 120 sites. Those lack the long-range field of the longest longitudinal optical waves, which may lie higher, or in a gap. Without that field a gap among the optical bands can also close, and a mode in it then isn't listed.", "local_modes": [{"r²SCAN_wavenumber_cm⁻¹": 730, "degeneracy": 1, "lies": "32% above the host's phonon bands", "motion": "It mainly stretches O#2–Al#1.", "shares_of_its_kinetic_energy": {"O#2": 0.56, "Al#1": 0.37, "O#5": 0.03, "O#3": 0.02}, "moves_for_a_longest_of_1": {"Al#1": "0.05 0.62 -0.03", "O#2": "-0.03 -0.96 0.28", "O#3": "-0.16 -0.13 -0.03", "O#4": "0.09 -0.08 -0.02", "O#5": "-0.01 -0.01 -0.22"}, "changes_of_bonds_with_those_moves": {"Al#1–O#2": 1.61, "Al#1–O#3": -0.57, "Al#1–O#4": -0.39, "Al#1–O#5": 0.28, "Al#1–Zr#6": 0.47, "Al#1–La#7": -0.28}, "direction_of_Al#1's_move": "87° from the c axis", "isotopes_in_r²SCAN": [{"change": "¹⁸O in place of ¹⁶O at O#2", "wavenumber_cm⁻¹": 709, "shift_cm⁻¹": -20.8}], "by_method_cm⁻¹": {"r²SCAN": 730, "HSE06": 729, "PBEsol": 693, "RPBE": 705}, "methods'_range_as_%_of_their_mean": 5.1}, {"r²SCAN_wavenumber_cm⁻¹": 686, "degeneracy": 1, "lies": "24% above the host's phonon bands", "shares_of_its_kinetic_energy": {"Al#1": 0.44, "O#4": 0.29, "O#3": 0.22}, "moves_for_a_longest_of_1": {"Al#1": "0.94 -0.07 0.03", "O#2": "-0.06 0.08 -0.02", "O#3": "-0.74 -0.43 -0.13", "O#4": "-0.85 0.51 0.15", "O#5": "-0.06 -0.01 -0.03"}, "changes_of_bonds_with_those_moves": {"Al#1–O#2": -0.14, "Al#1–O#3": -1.62, "Al#1–O#4": 1.83, "Al#1–La#7": -0.54}, "direction_of_Al#1's_move": "88° from the c axis", "by_method_cm⁻¹": {"r²SCAN": 686, "HSE06": 682, "PBEsol": 657, "RPBE": 665}, "methods'_range_as_%_of_their_mean": 4.2}, {"r²SCAN_wavenumber_cm⁻¹": 660, "degeneracy": 1, "lies": "20% above the host's phonon bands", "motion": "It's mostly a motion of other atoms, with under a tenth of its kinetic energy on Al#1.", "shares_of_its_kinetic_energy": {"O#3": 0.34, "O#4": 0.3, "O#5": 0.15, "O#2": 0.11, "Al#1": 0.07}, "moves_for_a_longest_of_1": {"Al#1": "-0.06 -0.34 0.02", "O#2": "-0.01 -0.53 0.18", "O#3": "0.81 0.57 0.16", "O#4": "-0.74 0.56 0.16", "O#5": "0.01 0.03 -0.66", "Zr#6": "0.00 0.04 0.03"}, "changes_of_bonds_with_those_moves": {"Al#1–O#2": 0.22, "Al#1–O#3": 1.22, "Al#1–O#4": 1.06, "Al#1–O#5": 0.62, "Al#1–Zr#6": -0.31, "Al#1–La#7": 0.16}, "by_method_cm⁻¹": {"r²SCAN": 660, "HSE06": 664, "PBEsol": 631, "RPBE": 641}, "methods'_range_as_%_of_their_mean": 5.0}, {"r²SCAN_wavenumber_cm⁻¹": 599, "degeneracy": 1, "lies": "8% above the host's phonon bands", "motion": "It mainly stretches O#5–Al#1.", "shares_of_its_kinetic_energy": {"O#5": 0.41, "Al#1": 0.34, "O#2": 0.03, "O#4": 0.03, "O#3": 0.02}, "moves_for_a_longest_of_1": {"Al#1": "-0.02 -0.01 0.70", "O#2": "0.01 0.24 -0.11", "O#3": "-0.16 -0.09 -0.14", "O#4": "0.18 -0.11 -0.15", "O#5": "-0.01 0.01 -1.00", "Zr#6": "0.00 -0.06 0.01"}, "changes_of_bonds_with_those_moves": {"Al#1–O#2": -0.4, "Al#1–O#3": -0.28, "Al#1–O#4": -0.31, "Al#1–O#5": 1.68, "Al#1–Zr#6": 0.45, "Al#1–La#7": 0.52}, "direction_of_Al#1's_move": "2° from the c axis", "isotopes_in_r²SCAN": [{"change": "¹⁸O in place of ¹⁶O at O#5", "wavenumber_cm⁻¹": 583, "shift_cm⁻¹": -15.8}]}], "modes_above_the_bands_on_the_defect's_other_atoms": [{"r²SCAN_wavenumber_cm⁻¹": 594, "atom_with_the_largest_share": "O (45%), 3.9 Å from the nearest light atom, with Zr at 2.05 Å, La at 2.33 Å, La at 2.43 Å, La at 2.55 Å, O at 2.84 Å and O at 2.84 Å"}], "light_atoms_in_r²SCAN": [{"atom": "Al#1", "neighbours_Å": {"O#2": 1.77, "O#3": 1.785, "O#4": 1.788, "O#5": 1.823, "Zr#6": 3.18, "La#7": 3.235}, "principal_axes": [{"axis": "-0.13 -0.99 0.07", "force_constant_eV/Å²": 28.9, "own_wavenumber_cm⁻¹": 539, "quartiles_cm⁻¹": [310, 440, 730]}, {"axis": "-0.99 0.13 -0.02", "force_constant_eV/Å²": 26.0, "own_wavenumber_cm⁻¹": 512, "quartiles_cm⁻¹": [260, 460, 690]}, {"axis": "-0.01 0.07 1.00", "force_constant_eV/Å²": 18.9, "own_wavenumber_cm⁻¹": 437, "quartiles_cm⁻¹": [280, 420, 600]}]}], "bonds_by_method_Å": {"mean from Al#1 to O#2, O#3, O#4 and O#5": {"r²SCAN": 1.792, "HSE06": 1.79, "PBEsol": 1.805, "RPBE": 1.806}}, "host_crystal": {"primitive_cell_Å": ["3.9352 0.0000 0.0000", "-1.9676 3.4080 0.0000", "0.0000 0.0000 6.1270"], "supercell_matrices": {"70 sites": [[2, -1, 0], [-1, -3, -1], [1, 3, -1]]}}, "run_times": ["r²SCAN relaxation, force constants and local modes, in VASP, in the small cell (70 atoms): 12,570 s on 16 vCPUs (AMD EPYC).", "HSE06 relaxation and displacements, in VASP, in the small cell (70 atoms): 11,322 s on 32 vCPUs (AMD EPYC).", "PBEsol relaxation and displacements, in VASP, in the small cell (70 atoms): 3,118 s on 16 vCPUs (AMD EPYC).", "RPBE relaxation and displacements, in VASP, in the small cell (70 atoms): 1,857 s on 16 vCPUs (AMD EPYC).", "r²SCAN single point at another spin, in VASP, in the small cell (70 atoms): 672 s on 16 vCPUs (Intel Xeon)."]}